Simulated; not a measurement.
{"material": "Fd-3m C(111) on P-3m1 La₂O₃(0001)", "family": "junctions of semiconductors and insulators", "design": {"substrate": "La2O3", "film": "C", "fit": 1}, "method": "One abrupt interface between two stoichiometric slabs in vacuum, at 0 K, with the film strained to the substrate. Indices are on the axes of each space group's standard setting. Each crystal was relaxed beforehand in r²SCAN+rVV10 in VASP. The learned potential PET-MAD ranked its faces and endings, and with D3 chose the arrangement, and but for magnetic metals and some other magnets set the film's thinning and inner displacements and each slab's far face, which DFT holds as they are. r²SCAN+rVV10 in our DFT code (PAW, 480 eV, dipole correction) relaxed up to 6 Å on each side of the interface, and the same atoms of each slab alone, for up to three pairs of endings. The values are those of the pair with the highest work of separation less the cost of its two cuts, which is the potential's less what the bare slabs gain in DFT. A bare slab of diamond, Si, Ge or SiC is then run again, as a single point, from parallel spins on its atoms that lack a fourth neighbour. If that lowers it by over 0.02 J/m², the joined cell is run from the same start. A cell that spin lowers by over 0.005 J/m², and leaves with a force of over 0.3 eV/Å, is relaxed again with it, and each cell's lowest state counts. That is done for the first pair of endings, and for any other that trails it by less than the first's bare slabs gain plus 0.15 J/m², and their ranking then counts each joined cell's gain too. Band edges are those of the unstrained bulk crystals in HSE06, plus any spin–orbit shift, lined up by the atoms' potentials in each slab's middle, and followed to the interface along any field there. The spin–orbit shifts of La₂O₃ are from r²SCAN in VASP.", "check_against_measurements": {"summary": "The valence offsets were compared with published measurements on 103 pairs, whatever face was measured, and the conduction offsets on 40, many of them derived from measured gaps. They were 0.91 and 0.93 eV off (root mean square). Half of the valence offsets were within 0.38 eV, but 19 missed by over 1 eV, and the worst by 3.9 eV. Sorted afterwards, those with a face that is said to be made neutral by a partly filled plane, or with a warning of a field, did no better than predicting no change, and those with a gap of over 6 eV were about 1.2 eV off. The work and the dipole are unchecked. About a fifth of the library was added after this comparison: most of its magnets, ordered alloys and semimetals, every crystal of over 24 atoms, and those with Pr, Nd or a noble gas.", "properties": {"valence offset": {"bar": "missed, with a mean error in a change of 0.92 eV, against a bar of 0.35 and 1.76 for predicting no change", "least_change_taken_as_resolved": "0.95 eV"}, "conduction offset": {"bar": "missed, with a mean error in a change of 0.70 eV, against a bar of 0.35 and 1.42 for predicting no change", "least_change_taken_as_resolved": "0.95 eV"}}}, "known_limit": "Our DFT code often warns that a k-mesh, which is shifted off Γ, lacks the crystal's symmetry. For 107 bulk crystals with that warning, the HSE06 gaps were within 0.1 eV of VASP's. Its effect on the slabs is untested.", "warnings": ["Nothing tests how far the two crystals would react in time, or whether this interface could be grown. Other faces, endings or oxygen contents can give very different values."], "caution": "Some of these results are doubtful; see the notes after them.", "substrate": {"formula": "La2O3", "space_group": "P-3m1", "lattice_lengths_A": [3.924, 3.924, 6.077], "face": "(0001)", "cells_in_the_ending": 1, "outer_planes_before_relaxing": "O, La at 0.7 Å, O at 2.1 Å", "on_the_relaxed_bare_face": "each element's outermost atom lies at a depth of 0.0 Å for O and 0.6 Å for La", "hse06_gap_eV": 5.27, "r2scan_rvv10_gap_without_spin_orbit_coupling_eV": 4.18, "spin_orbit_coupling_included": true, "bare_ionisation_energy_eV": 6.37, "bare_electron_affinity_eV": 1.09}, "film": {"formula": "C", "space_group": "Fd-3m", "lattice_lengths_A": [3.559, 3.559, 3.559], "face": "(111)", "cells_in_the_ending": 1, "outer_planes_before_relaxing": "C, C at 0.5 Å, C at 2.1 Å, C at 2.6 Å", "note": "The lattice lengths are the unstrained crystal's, and the bare levels the strained film's.", "hse06_gap_eV": 5.3, "r2scan_rvv10_gap_without_spin_orbit_coupling_eV": 4.34, "spin_orbit_coupling_included": false, "bare_ionisation_energy_eV": null, "bare_electron_affinity_eV": null}, "fit": "7 cells of C(111) on 3 of La₂O₃(0001), with [12-3] along [1-100], in 40.0 Å² and 150 atoms; the film is strained by +2.1% and +2.1% in the plane and −0.2% along its normal", "values": {"valence_offset_eV": 2.59, "conduction_offset_eV": 2.62, "work_of_separation_J_per_m2": null, "shortest_distance_across_A": 1.46, "interface_dipole_eV": null, "alignment": "staggered (type II), with the lower conduction edge in La₂O₃ and the higher valence edge in C"}, "standard_errors": {}, "definitions": {"valence_offset_eV": "The film's valence edge less the substrate's.", "conduction_offset_eV": "The film's conduction edge less the substrate's.", "work_of_separation_J_per_m2": "The energy to part the interface into two relaxed slabs, with the film still strained.", "shortest_distance_across_A": "The shortest distance between an atom of the substrate and one of the film.", "interface_dipole_eV": "How far joining raises the film's levels against the substrate's, from where a common vacuum level puts them."}, "search": ["La₂O₃ ends, before relaxing and in one cell of its face, in O, La at 0.7 Å, O at 2.1 Å", "C ends, before relaxing and in one cell of its face, in C, C at 0.5 Å, C at 2.1 Å, C at 2.6 Å", "the far face of C, away from the interface, is capped with hydrogen, which the count of atoms includes"], "other_endings": [], "bonding": "shortest distance across 1.46 Å (C–O, the film's atom first); contacts within 1.17 times their covalent radii and 0.7 Å of both atoms' shortest: C–O 7.5 per nm² at 1.46 Å, C–La 22.5 per nm² at 2.48–3.13 Å", "structure": {"cell_A": [[0.0, 6.797, 0.0], [-5.886, -3.398, 0.0], [0.0, 0.0, 46.08]], "symbols": "O La O La O O La O La O O La O La O O La O La O O La O La O O La O La O O La O La O O La O La O O La O La O C C C C C C C C C C C C C C H C C C C C C C C C C C C C C H C C C C C C C C C C C C C C H C C C C C C C C C C C C C C H C C C C C C C C C C C C C C H C C C C C C C C C C C C C C H C C C C C C C C C C C C C C H", "substrate_atoms": 45, "positions_from_the_learned_potential_A": [[-3.93, 2.26, 6.98], [-1.96, 1.13, 7.6], [-3.92, 0.01, 9.14], [-3.93, 2.26, 10.63], [-1.96, 1.13, 11.31], [-3.92, 2.27, 13.07], [-1.96, 1.13, 13.73], [-3.92, 0.0, 15.22], [-3.92, 2.27, 16.71], [-1.96, 1.13, 17.37], [-3.98, 2.25, 19.17], [-1.98, 1.22, 19.78], [-3.92, -0.01, 21.5], [-4.16, 2.12, 22.9], [-2.06, 1.71, 23.77], [-0.0, 2.26, 6.98], [-3.93, 4.53, 7.6], [-5.88, -3.39, 9.14], [-0.0, 2.26, 10.63], [-3.92, 4.53, 11.31], [-0.0, 2.27, 13.07], [-3.92, -2.27, 13.73], [0.0, 0.0, 15.22], [-0.0, 2.27, 16.71], [-3.92, -2.27, 17.37], [-5.84, -1.18, 19.17], [-3.83, 4.51, 19.78], [-0.0, 6.79, 21.62], [-5.66, -1.27, 22.9], [-3.37, 4.31, 23.77], [-1.96, 5.66, 6.98], [-0.0, 4.53, 7.6], [-1.96, 3.4, 9.14], [-1.96, 5.66, 10.63], [-5.88, 1.13, 11.31], [-1.96, 5.66, 13.07], [-0.0, 4.53, 13.73], [-1.96, 3.4, 15.22], [-1.96, 5.66, 16.71], [-0.0, 4.53, 17.37], [-1.95, -1.08, 19.17], [-0.07, 4.47, 19.78], [-1.96, 3.4, 21.05], [-1.98, -0.88, 22.89], [-0.47, 4.15, 23.77], [-4.49, 3.88, 38.01], [-3.09, 4.37, 37.52], [-3.09, 4.37, 35.98], [-4.21, -1.46, 35.47], [-4.21, -1.46, 33.94], [-4.49, 3.88, 33.43], [-4.49, 3.88, 31.89], [-3.09, 4.37, 31.37], [-3.09, 4.37, 29.84], [-4.21, -1.46, 29.32], [-4.21, -1.46, 27.79], [-4.49, 3.88, 27.3], [-4.52, 3.87, 25.76], [-3.15, 4.35, 25.2], [-4.49, 3.88, 39.1], [-0.29, 5.34, 38.01], [-4.77, 2.42, 37.52], [-4.77, 2.42, 35.98], [-0.0, 6.79, 35.47], [-0.0, 6.79, 33.94], [-0.29, 5.34, 33.43], [-0.29, 5.34, 31.89], [-4.77, 2.42, 31.37], [-4.77, 2.42, 29.84], [-0.0, 6.79, 29.32], [-0.0, 6.79, 27.8], [-0.28, 5.33, 27.3], [-0.27, 5.36, 25.76], [-4.77, 2.44, 25.28], [-0.28, 5.34, 39.1], [-3.65, 1.45, 38.01], [-2.25, 1.94, 37.52], [-2.25, 1.94, 35.98], [-3.37, 2.91, 35.47], [-3.37, 2.91, 33.94], [-3.65, 1.45, 33.43], [-3.65, 1.45, 31.89], [-2.25, 1.94, 31.37], [-2.25, 1.94, 29.84], [-3.37, 2.91, 29.32], [-3.36, 2.91, 27.78], [-3.64, 1.45, 27.27], [-3.66, 1.44, 25.7], [-2.2, 1.89, 25.2], [-3.65, 1.45, 39.1], [-1.97, 3.4, 38.01], [-0.56, 3.88, 37.52], [-0.57, 3.88, 35.98], [-1.69, 4.85, 35.47], [-1.69, 4.85, 33.94], [-1.97, 3.39, 33.43], [-1.97, 3.39, 31.89], [-0.57, 3.88, 31.37], [-0.57, 3.88, 29.84], [-1.69, 4.85, 29.32], [-1.69, 4.85, 27.78], [-1.97, 3.39, 27.25], [-1.97, 3.39, 25.66], [-0.54, 3.94, 25.21], [-1.97, 3.39, 39.1], [-5.33, -0.49, 38.01], [-3.93, -0.0, 37.52], [-3.93, -0.0, 35.98], [-5.05, 0.97, 35.47], [-5.05, 0.97, 33.94], [-5.33, -0.49, 33.43], [-5.33, -0.49, 31.89], [-3.93, -0.0, 31.37], [-3.93, -0.0, 29.84], [-5.05, 0.97, 29.32], [-5.05, 0.97, 27.79], [-5.33, -0.48, 27.27], [-5.31, -0.5, 25.7], [-3.93, -0.0, 25.19], [-5.33, -0.49, 39.1], [-2.81, -0.97, 38.01], [-1.41, -0.49, 37.52], [-1.41, -0.49, 35.98], [-2.53, 0.48, 35.47], [-2.53, 0.48, 33.94], [-2.81, -0.98, 33.43], [-2.81, -0.98, 31.89], [-1.41, -0.49, 31.37], [-1.41, -0.49, 29.84], [-2.53, 0.48, 29.32], [-2.53, 0.48, 27.79], [-2.82, -0.98, 27.27], [-2.81, -0.96, 25.7], [-1.39, -0.49, 25.28], [-2.81, -0.97, 39.1], [-1.13, 0.97, 38.01], [-5.61, -1.95, 37.52], [-5.61, -1.95, 35.98], [-0.85, 2.42, 35.47], [-0.85, 2.42, 33.94], [-1.13, 0.97, 33.43], [-1.13, 0.97, 31.89], [-5.61, -1.95, 31.37], [-5.61, -1.95, 29.84], [-0.85, 2.42, 29.32], [-0.85, 2.43, 27.78], [-1.13, 0.97, 27.3], [-1.1, 0.94, 25.76], [-5.61, -1.96, 25.28], [-1.12, 0.97, 39.1]], "relaxed_positions_A": [[-3.93, 2.26, 6.98], [-1.96, 1.13, 7.6], [-3.92, 0.01, 9.14], [-3.93, 2.26, 10.63], [-1.96, 1.13, 11.31], [-3.92, 2.27, 13.07], [-1.96, 1.13, 13.73], [-3.92, 0.0, 15.22], [-3.92, 2.27, 16.71], [-1.96, 1.13, 17.37], [-3.97, 2.25, 19.15], [-1.98, 1.22, 19.81], [-3.93, -0.0, 21.46], [-4.15, 2.11, 22.9], [-2.03, 1.7, 23.76], [-0.0, 2.26, 6.98], [-3.93, 4.53, 7.6], [-5.88, -3.39, 9.14], [-0.0, 2.26, 10.63], [-3.92, 4.53, 11.31], [0.0, 2.27, 13.07], [-3.92, -2.27, 13.73], [0.0, 0.0, 15.22], [0.0, 2.27, 16.71], [-3.92, -2.27, 17.37], [-5.85, -1.16, 19.15], [-3.84, 4.51, 19.81], [-0.0, 6.8, 21.57], [-5.65, -1.25, 22.9], [-3.4, 4.3, 23.76], [-1.96, 5.66, 6.98], [-0.0, 4.53, 7.6], [-1.96, 3.4, 9.14], [-1.96, 5.66, 10.63], [-5.88, 1.13, 11.31], [-1.96, 5.66, 13.07], [0.0, 4.53, 13.73], [-1.96, 3.4, 15.22], [-1.96, 5.66, 16.71], [0.0, 4.53, 17.37], [-1.95, -1.09, 19.15], [-0.06, 4.47, 19.81], [-1.96, 3.4, 21.04], [-1.98, -0.87, 22.9], [-0.46, 4.18, 23.76], [-4.49, 3.88, 38.0], [-3.08, 4.36, 37.52], [-3.08, 4.36, 35.98], [-4.21, -1.46, 35.47], [-4.21, -1.46, 33.94], [-4.49, 3.88, 33.42], [-4.49, 3.88, 31.89], [-3.08, 4.36, 31.37], [-3.08, 4.36, 29.83], [-4.21, -1.46, 29.32], [-4.21, -1.46, 27.78], [-4.49, 3.88, 27.29], [-4.51, 3.88, 25.75], [-3.15, 4.35, 25.2], [-4.48, 3.88, 39.1], [-0.28, 5.34, 38.0], [-4.77, 2.42, 37.52], [-4.77, 2.42, 35.98], [-0.0, 6.79, 35.47], [-0.0, 6.79, 33.94], [-0.28, 5.33, 33.42], [-0.28, 5.33, 31.89], [-4.77, 2.42, 31.37], [-4.77, 2.42, 29.83], [-0.0, 6.79, 29.32], [-0.0, 6.79, 27.79], [-0.29, 5.34, 27.29], [-0.28, 5.36, 25.75], [-4.78, 2.44, 25.28], [-0.28, 5.34, 39.1], [-3.64, 1.45, 38.0], [-2.24, 1.94, 37.52], [-2.24, 1.94, 35.98], [-3.36, 2.91, 35.47], [-3.36, 2.91, 33.94], [-3.64, 1.45, 33.42], [-3.64, 1.45, 31.89], [-2.24, 1.94, 31.37], [-2.24, 1.94, 29.83], [-3.36, 2.91, 29.32], [-3.36, 2.91, 27.77], [-3.64, 1.45, 27.27], [-3.65, 1.44, 25.68], [-2.2, 1.89, 25.2], [-3.64, 1.45, 39.1], [-1.96, 3.39, 38.0], [-0.56, 3.88, 37.52], [-0.56, 3.88, 35.98], [-1.68, 4.85, 35.47], [-1.68, 4.85, 33.94], [-1.96, 3.39, 33.42], [-1.96, 3.39, 31.89], [-0.56, 3.88, 31.37], [-0.56, 3.88, 29.83], [-1.68, 4.85, 29.32], [-1.69, 4.85, 27.77], [-1.97, 3.39, 27.24], [-1.97, 3.4, 25.64], [-0.55, 3.95, 25.2], [-1.96, 3.39, 39.1], [-5.33, -0.49, 38.0], [-3.92, -0.01, 37.52], [-3.92, -0.01, 35.98], [-5.05, 0.97, 35.47], [-5.05, 0.97, 33.94], [-5.33, -0.49, 33.42], [-5.33, -0.49, 31.89], [-3.93, -0.01, 31.37], [-3.93, -0.01, 29.83], [-5.05, 0.97, 29.32], [-5.05, 0.97, 27.78], [-5.33, -0.48, 27.27], [-5.32, -0.48, 25.68], [-3.93, -0.0, 25.2], [-5.33, -0.49, 39.1], [-2.8, -0.98, 38.0], [-1.4, -0.49, 37.52], [-1.4, -0.49, 35.98], [-2.52, 0.48, 35.47], [-2.52, 0.48, 33.94], [-2.8, -0.98, 33.42], [-2.8, -0.98, 31.89], [-1.4, -0.49, 31.37], [-1.4, -0.49, 29.83], [-2.52, 0.48, 29.32], [-2.53, 0.48, 27.78], [-2.81, -0.98, 27.27], [-2.82, -0.96, 25.68], [-1.39, -0.49, 25.28], [-2.8, -0.98, 39.1], [-1.12, 0.97, 38.0], [-5.61, -1.95, 37.52], [-5.61, -1.95, 35.98], [-0.84, 2.42, 35.47], [-0.84, 2.42, 33.94], [-1.12, 0.97, 33.42], [-1.12, 0.97, 31.89], [-5.61, -1.95, 31.37], [-5.61, -1.95, 29.83], [-0.84, 2.42, 29.32], [-0.84, 2.42, 27.77], [-1.13, 0.97, 27.29], [-1.11, 0.95, 25.75], [-5.62, -1.96, 25.28], [-1.12, 0.97, 39.1]], "largest_force_eV_per_A": 0.155}, "spins_of_the_dangling_bonds": ["from a start with parallel spins, and in our DFT code's spheres, the 7 atoms with dangling bonds on C's joining face keep 0.39 µB when it's bare, and 0.00 to 0.07 µB in the joined cell", "spin on the dangling bonds of its joining face lowers C's bare slab by 1.20 J/m², once it's relaxed again", "starting the dangling bonds with spin lowers the joined cell by 0.01 J/m²"], "notes_on_the_results": {"warnings": ["Alone, the slab of C has states deep in its gap, as a face that isn't fully reconstructed does. Its bare levels, the dipole and the work may therefore be far from a real surface's, and so may the line-up where the crystals hardly bond.", "The joined cell has next to no gap in r²SCAN, so the offsets depend on how the states there are filled.", "The dangling bonds' spins were started only in the collinear ways that the method names, on structures that were found without them. r²SCAN often favours magnetism too much, and the real face may have none."], "why_null": "Values of bare_ionisation_energy_eV, bare_electron_affinity_eV, work_of_separation_J_per_m2 and interface_dipole_eV that aren't known to be sound are left out."}, "run_times": ["structure search with the learned potential PET-MAD and D3 (150 atoms): 1,061 s on 16 vCPUs (AMD EPYC).", "r²SCAN+rVV10 potentials and edges of a bulk crystal in our DFT code, 2 runs (2 to 5 atoms): 6 to 7 s each on 16 vCPUs (AMD EPYC).", "HSE06 band edges of a bulk crystal in our DFT code, 2 runs (2 to 5 atoms): 4 to 7 s each on 16 vCPUs (AMD EPYC).", "r²SCAN+rVV10 relaxation of a slab in our DFT code, 5 runs (45 to 150 atoms): 53 to 1,244 s each on 16 vCPUs (AMD EPYC, Intel Xeon).", "r²SCAN+rVV10 single point of a slab in our DFT code, 3 runs (45 to 150 atoms): 18 to 129 s each on 16 vCPUs (AMD EPYC).", "r²SCAN+rVV10 single point of a slab, from further starts of its spins, in our DFT code, 3 runs (105 to 150 atoms): 52 to 601 s each on 16 vCPUs (AMD EPYC, Intel Xeon).", "r²SCAN+rVV10 relaxation of a slab, from further starts of its spins, in our DFT code, 2 runs (105 atoms): 232 to 719 s each on 16 vCPUs (AMD EPYC).", "HSE06 band edges of La₂O₃, at listed points and over the zone, in our DFT code (5 atoms): 16 s on 16 vCPUs (Intel Xeon).", "HSE06 band edges of C, at listed points and over the zone, in our DFT code (2 atoms): 6 s on 16 vCPUs (AMD EPYC)."]}